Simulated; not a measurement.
{"property": "how strain changes a point defect's energies", "host": "hexagonal La2O3", "formula": "La2O3", "defect": "Y on a site of La paired with an interstitial O", "symbol": "Y_La–O_i", "method": "Plane-wave PAW DFT, in a supercell of 120 sites with one k-point away from Γ, Gaussian smearing of 0.01 eV and no symmetry, at 0 K and without vibrations, dispersion or spin–orbit coupling. Each charge starts from its own lowest site, structure and spin, which a search of many sites, rebonded shapes and random moves had found in r²SCAN and HSE06, without strain and with an older build. HSE06 relaxed the atoms to 0.005 eV/Å without strain, and to 0.01 at each strain of the series. DD-r²SCAN and r²SCAN each moved the atoms again, without strain. Each method has its own lattice and elastic constants, and its cutoff's middle is 510 eV in HSE06, 570 eV in DD-r²SCAN and 570 eV in r²SCAN. DD-r²SCAN is a dielectric-dependent global hybrid on r²SCAN, whose 22.5% of exact exchange is the inverse of r²SCAN's optical permittivity. Each relaxed cell was searched for lower electronic states. A strained one starts from the unstrained structure and magnetic order, so another form may come lower under strain. Dipoles come from the stress less the perfect supercell's, averaged over the defect's own symmetry. Charged formation energies have Kumagai and Oba's correction, with r²SCAN's static permittivity and its slope in the strain. Their dipoles take the band edge's own slope, in place of the program's estimated offset.", "known_error": "Against measurements, and as a share of their mean size, HSE06 missed the volumes of 12 dopants in Si, Ge, GaAs and diamond by 20% on average, the pressure shifts of 16 levels in Si, Ge, GaAs and InP by 19%, and the traceless dipoles of 6 defects in Si and diamond by 26%, with every clear sign right. Most of those levels' shifts are largely the band's own. No other host was checked, and so no oxide or nitride.", "definitions": "Strain and stress are positive in tension. The conventional cell's a lies along x and its b in the plane of x and y, and tensors are listed as xx, yy, zz, yz, xz and xy. The elastic dipole is minus the formation energy's slope in the strain, with the atoms' chemical potentials fixed. The relaxation volume is that energy's slope in the pressure, where 1 Å³ is 6.24 meV/GPa. It's the crystal's change of volume at a fixed number of sites. An atom's listed neighbours are only its nearest, and may leave out bonds that are over about a tenth longer. A charged defect's values depend on where its electrons go, and have the Fermi level tied to the valence band's top unless they name the conduction band. Where a strain splits either edge, dipoles and slopes take its mean, while the series takes the highest valence state and the lowest conduction one. In this host two valleys of the valence band's top are nearly level, so its slope is a blend of theirs. Under biaxial strain the crystal is a film on the named plane with a free face, and under uniaxial stress a bar along the named direction with free sides, both by linear elasticity. Planes or directions that are alike in HSE06 are listed apart where another method tells them apart. They may be alike only by chance. Otherwise that method's state has less symmetry, or a slight distortion was averaged away in HSE06, and then which of them is singled out is arbitrary. Slopes are for the printed orientation under each equivalent plane or direction. The series takes at each sign the one that lowers the energy most, as if the defect could turn. Each charge is oriented and turned by itself, so the difference of two charges' printed slopes needn't be a level's. The values hold only for the printed form and its copies under the host's symmetry. Any form on an unlike site or along an unlike bond wasn't strained, though it can lie close in energy and have slopes of the other sign.", "notes": ["At a biaxial strain of -2% in HSE06, the charge +2 may have changed its form, as an atom moved 0.53 Å and its energy is 25 meV lower than the stresses account for."], "host_crystal": {"space_group": "P-3m1", "a_b_c_Å": {"HSE06": [3.919, 3.919, 6.139], "DD-r²SCAN": [3.923, 3.923, 6.111], "r²SCAN": [3.935, 3.935, 6.127]}, "volume_per_atom_Å3": {"HSE06": 16.33, "DD-r²SCAN": 16.29, "r²SCAN": 16.43}, "bulk_modulus_GPa": {"HSE06": 117, "DD-r²SCAN": 121, "r²SCAN": 116}, "elastic_constants_in_HSE06_GPa": {"C11": 215, "C12": 127, "C13": 83, "C14": 35, "C24": -35, "C33": 138, "C44": 63, "C56": 35, "C66": 44}, "band_gap_eV": {"HSE06": 5.28, "DD-r²SCAN": 6.05, "r²SCAN": 4.23}, "gap_under_pressure_meV_per_GPa": {"HSE06": 5.2, "DD-r²SCAN": 3.0, "r²SCAN": 1.8}, "dipole_to_add_per_unit_charge_for_the_conduction_band_in_HSE06_eV": [3.6, 3.6, -1.3, 0.0, 0.0, 0.0]}, "states": [{"charge": 2, "net_spin_μB": 0, "structure_in_HSE06": {"point_group_within_0.1_Å": "m", "in_words": "One Y has 6 O at 2.19 to 2.33 Å, and lies 0.38 Å from a site of La, which in the perfect crystal has 7 neighbours at a mean 2.53 Å. One O lies between the sites, with 1 O at 1.44 Å, 1 Y at 2.33 Å and 2 La at 2.48 to 2.63 Å. One O lies between the sites, with 1 O at 1.44 Å, 1 Y at 2.33 Å, 1 La at 2.46 Å and 1 La at 2.66 Å. A site of O, which in the perfect crystal has 4 neighbours at a mean 2.38 Å, is empty, with 3 La at 2.57 to 2.67 Å and 1 Y at 2.69 Å from its middle. The host's other largest moves are O by 0.46 Å and O by 0.44 Å.", "nearest_atoms_Å": ["Y 1.32 0.76 0.32", "O 0.44 -1.17 -0.65", "O -0.81 0.97 -0.59", "O 1.31 -1.99 -1.45", "O -1.04 2.09 -1.48", "O 2.99 -0.55 0.90", "O 1.04 2.85 0.91", "O 0.90 0.51 2.51", "O 2.86 1.65 -1.14", "La -3.13 0.62 0.14", "La -1.00 -3.02 0.16", "La -0.97 -0.54 -2.77", "La -0.96 -0.56 3.56"]}, "Bader_charges_and_volumes_in_HSE06": "Y +2.22 e and 12.9 Å³; O -0.78 e and 12.3 Å³; O -0.78 e and 12.3 Å³; the perfect host's La +2.13 e and 18.6 Å³; the perfect host's O -1.42 e and 14.8 Å³", "elastic_dipole_eV": {"HSE06": [12.4, 13.5, 11.1, -0.2, -0.3, -1.0], "DD-r²SCAN": [11.5, 12.8, 10.8, 0.1, 0.1, -1.1], "r²SCAN": [11.4, 10.9, 11.8, 0.3, 0.3, -1.3]}, "relaxation_volume_Å3": {"HSE06": 16.1, "DD-r²SCAN": 15.0, "r²SCAN": 16.0}, "relaxation_volume_with_the_Fermi_level_at_the_conduction_band_Å3": {"HSE06": 17.8, "DD-r²SCAN": 16.0, "r²SCAN": 16.6}, "slopes_of_the_formation_energy": {"meV_per_%_of_biaxial_strain": {"(0 0 1)": {"HSE06": -125, "DD-r²SCAN": -106, "r²SCAN": -73}}, "meV_per_%_of_strain_under_uniaxial_stress": {"[1 0 0]": {"HSE06": -13, "DD-r²SCAN": -10, "r²SCAN": -15}, "[1 1 0]": {"HSE06": -13, "DD-r²SCAN": -10, "r²SCAN": 6}, "[0 1 0]": {"HSE06": -38, "DD-r²SCAN": -42, "r²SCAN": -33}}}}, {"charge": 0, "net_spin_μB": 0, "structure_in_HSE06": {"point_group_within_0.1_Å": "1", "in_words": "One Y has 5 O at 2.21 to 2.32 Å and 1 O at 2.66 Å, and lies 0.27 Å from a site of La, which in the perfect crystal has 7 neighbours at a mean 2.53 Å. One O lies between the sites, with 1 O at 1.43 Å, 1 Y at 2.32 Å and 2 La at 2.49 to 2.55 Å. The host's other largest moves are O by 0.65 Å.", "nearest_atoms_Å": ["O 0.71 -0.63 0.66", "Y -0.71 0.63 -0.67", "O 1.81 -0.16 1.45", "O -2.52 1.82 -1.10", "O -0.70 -1.54 -1.23", "O -0.66 0.69 -2.91", "O 1.20 1.75 -1.06", "La 1.29 -2.75 -0.52", "La -0.65 -1.54 2.62", "O -2.51 -0.38 1.01"]}, "Bader_charges_and_volumes_in_HSE06": "Y +2.22 e and 13.2 Å³; O -0.78 e and 11.4 Å³", "elastic_dipole_eV": {"HSE06": [4.4, 4.3, 6.0, 2.8, 3.9, 0.7], "DD-r²SCAN": [4.0, 3.9, 5.8, 2.6, 4.2, 0.4], "r²SCAN": [4.0, 4.1, 5.6, 2.4, 4.0, 0.1]}, "relaxation_volume_Å3": {"HSE06": 7.3, "DD-r²SCAN": 6.8, "r²SCAN": 7.0}, "slopes_of_the_formation_energy": {"meV_per_%_of_biaxial_strain": {"(0 0 1)": {"HSE06": -14, "DD-r²SCAN": -6, "r²SCAN": -10}}, "meV_per_%_of_strain_under_uniaxial_stress": {"[1 0 0]": {"HSE06": 23, "DD-r²SCAN": 18, "r²SCAN": 18}, "[1 1 0]": {"HSE06": 7, "DD-r²SCAN": 13, "r²SCAN": 14}, "[0 1 0]": {"HSE06": -37, "DD-r²SCAN": -35, "r²SCAN": -38}}}}, {"charge": -2, "net_spin_μB": 0, "structure_in_HSE06": {"point_group_within_0.1_Å": "1", "in_words": "One Y has 5 O at 2.20 to 2.33 Å, and lies on a site of La, which in the perfect crystal has 7 neighbours at a mean 2.53 Å. One O lies between the sites, with 2 La at 2.25 to 2.27 Å, 1 La at 2.46 Å and 1 O at 2.68 Å. One O lies between the sites, with 1 Y at 2.22 Å and 3 La at 2.34 to 2.38 Å. A site of O, which in the perfect crystal has 4 neighbours at a mean 2.38 Å, is empty, with 4 La at 2.20 to 2.63 Å from its middle. The host's other largest moves are O by 1.19 Å, O by 0.57 Å, O by 0.48 Å and O by 0.43 Å.", "nearest_atoms_Å": ["Y -0.32 -0.07 2.62", "O 1.01 0.28 -1.90", "O -0.42 -0.11 0.40", "O 1.57 -1.13 3.00", "La -0.17 2.03 -0.62", "O -0.29 2.08 3.08", "O -2.16 -1.19 3.08", "La -0.18 -0.03 -3.79", "La 1.64 -1.13 -0.23", "O -0.30 -0.08 4.95", "La -2.31 -1.27 -0.33", "O -0.36 2.25 -3.08", "O -2.74 1.23 1.14", "O -0.26 -2.84 1.09", "O 1.76 -1.34 -4.13", "O 3.98 -2.58 -5.30"]}, "Bader_charges_and_volumes_in_HSE06": "Y +2.21 e and 13.0 Å³; O -1.37 e and 14.5 Å³; O -1.41 e and 12.9 Å³", "elastic_dipole_eV": {"HSE06": [14.4, 13.2, 13.5, 0.3, -2.5, -1.9], "DD-r²SCAN": [13.5, 12.4, 12.5, 0.3, -2.2, -1.8], "r²SCAN": [14.2, 13.2, 11.3, 0.2, -2.1, -1.7]}, "relaxation_volume_Å3": {"HSE06": 18.6, "DD-r²SCAN": 16.8, "r²SCAN": 16.8}, "relaxation_volume_with_the_Fermi_level_at_the_conduction_band_Å3": {"HSE06": 16.9, "DD-r²SCAN": 15.8, "r²SCAN": 16.2}, "slopes_of_the_formation_energy": {"meV_per_%_of_biaxial_strain": {"(0 0 1)": {"HSE06": -113, "DD-r²SCAN": -101, "r²SCAN": -129}}, "meV_per_%_of_strain_under_uniaxial_stress": {"[1 0 0]": {"HSE06": -27, "DD-r²SCAN": -26, "r²SCAN": -31}, "[1 1 0]": {"HSE06": -7, "DD-r²SCAN": -6, "r²SCAN": -12}, "[0 1 0]": {"HSE06": -23, "DD-r²SCAN": -26, "r²SCAN": -31}}}}], "levels": [{"transition": "(+2/0)", "above_the_valence_band_eV": {"HSE06": 1.07, "DD-r²SCAN": 1.4, "r²SCAN": 0.25}, "growth_of_its_distance_from_the_valence_band_meV_per_GPa": {"HSE06": -27, "DD-r²SCAN": -26, "r²SCAN": -28}, "growth_of_its_distance_from_the_conduction_band_meV_per_GPa": {"HSE06": 33, "DD-r²SCAN": 29, "r²SCAN": 30}}, {"transition": "(0/-2)", "above_the_valence_band_eV": {"HSE06": 2.32, "DD-r²SCAN": 2.76, "r²SCAN": 1.55}, "growth_of_its_distance_from_the_valence_band_meV_per_GPa": {"HSE06": 35, "DD-r²SCAN": 31, "r²SCAN": 31}, "growth_of_its_distance_from_the_conduction_band_meV_per_GPa": {"HSE06": -30, "DD-r²SCAN": -28, "r²SCAN": -29}}], "agreement_of_the_methods": "Each of the defect's volumes and slopes has 3 methods. Of the 21 that aren't close to zero, they differ on the sign of 1 (the uniaxial slope for the charge +2 on [1 1 0]), and their range is a median 15% of the largest size. They agree on the order of the charges' volumes.", "series_in_HSE06": {"hydrostatic_pressure": {"volume_change_%": [-1.5, 0.0, 1.5], "pressure_GPa": [1.81, 0.0, -1.7], "band_gap_eV": [5.284, 5.28, 5.272], "charge_+2": {"change_in_formation_energy_meV": [180, 0, -179], "the_same_at_the_conduction_band_meV": [189, 0, -194], "mean_distance_from_Y_to_its_6_nearest_O_Å": [2.254, 2.264, 2.273], "mean_distance_from_O_to_its_1_nearest_O_Å": [1.438, 1.441, 1.445]}, "charge_0": {"change_in_formation_energy_meV": [81, 0, -80], "mean_distance_from_Y_to_its_5_nearest_O_Å": [2.247, 2.252, 2.256], "mean_distance_from_O_to_its_1_nearest_O_Å": [1.426, 1.43, 1.434]}, "charge_-2": {"change_in_formation_energy_meV": [195, 0, -202], "mean_distance_from_Y_to_its_5_nearest_O_Å": [2.226, 2.231, 2.236], "mean_distance_from_O_to_its_3_nearest_La_Å": [2.333, 2.328, 2.324], "mean_distance_from_O_to_its_1_nearest_Y_Å": [2.219, 2.222, 2.228]}, "(+2/0)_above_the_valence_band_eV": [1.017, 1.116], "(0/-2)_above_the_valence_band_eV": [2.379, 2.323, 2.262]}, "biaxial_strain_on_(0 0 1)": {"strain_%": [-2.0, -1.0, 0.0, 1.0, 2.0], "stress_GPa": [-5.24, -2.52, 0.0, 2.3, 4.39], "volume_change_per_unit_strain": 0.79, "band_gap_eV": [5.377, 5.353, 5.28, 5.163, 5.05], "rise_of_the_valence_top_beyond_its_mean_slope_meV": [62, 15, 0, 29, 56], "charge_+2": {"change_in_formation_energy_meV": [308, 152, 0, -76, -171], "the_same_at_the_conduction_band_meV": [503, 299, 0, -309, -630], "mean_distance_from_Y_to_its_6_nearest_O_Å": [2.238, 2.256, 2.264, 2.272, 2.279], "mean_distance_from_O_to_its_1_nearest_O_Å": [1.44, 1.438, 1.441, 1.445, 1.447]}, "charge_0": {"change_in_formation_energy_meV": [11, 10, 0, -20, -56], "mean_distance_from_Y_to_its_5_nearest_O_Å": [2.23, 2.24, 2.252, 2.265, 2.278], "mean_distance_from_O_to_its_1_nearest_O_Å": [1.426, 1.428, 1.43, 1.431, 1.433]}, "charge_-2": {"change_in_formation_energy_meV": [80, 77, 0, -177, -367], "mean_distance_from_Y_to_its_5_nearest_O_Å": [2.216, 2.225, 2.231, 2.235, 2.24], "mean_distance_from_O_to_its_3_nearest_La_Å": [2.31, 2.322, 2.328, 2.331, 2.333], "mean_distance_from_O_to_its_1_nearest_Y_Å": [2.199, 2.217, 2.222, 2.224, 2.222]}, "(0/-2)_above_the_valence_band_eV": [2.357, 2.356, 2.323, 2.244, 2.167]}, "uniaxial_stress_along_[1 0 0]_unless_another_is_named": {"strain_%": [-1.0, 0.0, 1.0], "stress_GPa": [-0.83, 0.0, 0.81], "volume_change_per_unit_strain": 0.13, "band_gap_eV": [5.257, 5.28, 5.249], "rise_of_the_valence_top_beyond_its_mean_slope_meV": [35, 0, 14], "charge_+2": {"direction": ["[1 0 0]", null, "[0 1 0]"], "change_in_formation_energy_meV": [80, 0, -16], "the_same_at_the_conduction_band_meV": [35, 0, -77], "mean_distance_from_Y_to_its_6_nearest_O_Å": [2.261, 2.264, 2.264], "mean_distance_from_O_to_its_1_nearest_O_Å": [1.441, 1.441, 1.44]}, "charge_0": {"direction": ["[1 0 0]", null, "[0 1 0]"], "change_in_formation_energy_meV": [-27, 0, -41], "mean_distance_from_Y_to_its_5_nearest_O_Å": [2.249, 2.252, 2.258], "mean_distance_from_O_to_its_1_nearest_O_Å": [1.429, 1.43, 1.43]}, "charge_-2": {"direction": ["[1 1 0]", null, "[1 0 0]"], "change_in_formation_energy_meV": [-74, 0, -67], "mean_distance_from_Y_to_its_5_nearest_O_Å": [2.228, 2.231, 2.23], "mean_distance_from_O_to_its_3_nearest_La_Å": [2.324, 2.328, 2.325], "mean_distance_from_O_to_its_1_nearest_Y_Å": [2.215, 2.222, 2.221]}, "(0/-2)_above_the_valence_band_eV": [2.299, 2.323, 2.31]}}, "run_times": ["HSE06 relaxation and search for lower states of the perfect supercell, in the DFT code (120 atoms): 48 s on one H200.", "HSE06 relaxation and search for lower states, in the DFT code, 4 runs (121 atoms): 31 to 39 s each on one H100.", "HSE06 relaxations and searches for lower states under strain of the perfect supercell, in the DFT code, 5 runs (120 atoms): 47 to 87 s each on one H200.", "HSE06 relaxations and searches for lower states under strain, in the DFT code, 3 runs (121 atoms): 220 to 250 s each on one H100.", "DD-r²SCAN relaxation and search for lower states of the perfect supercell, in the DFT code (120 atoms): 39 s on one H200.", "DD-r²SCAN relaxation and search for lower states, in the DFT code, 3 runs (121 atoms): 42 to 43 s each on one H100.", "r²SCAN relaxation and search for lower states of the perfect supercell, in the DFT code (120 atoms): 177 s on 8 vCPUs (AMD EPYC).", "r²SCAN relaxation and search for lower states, in the DFT code, 3 runs (121 atoms): 368 to 635 s each on 8 vCPUs (AMD EPYC 9755)."]}